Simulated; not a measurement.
{"series": "Wet etching by HO₂⁻, as an oxidant, with 3 further water molecules: Si–GeH₃, with H or F on the centre", "what_changes": "the number of F groups on the centre", "about": "These values are gathered from the members' own records, and the series may have further members that aren't given here. A pair of members is compared in the methods that have both. The methods disagree on it if two put it in opposite orders, each by more than any stated margin, and it's otherwise too close to tell if one is within that margin. Signs are counted likewise. A percentage is null where the mean size is within the margin. Agreement between methods doesn't show that they're right.", "quantities": [{"quantity": "the free-energy barrier at 25 °C, in kJ/mol, as the largest rise from the separate reactants, their complex or an intermediate", "methods_and_checks": ["Each cluster is a free molecule, whose name gives the bond that breaks after a dash, or as atoms 1 and 2 of its SMILES, and one step's rate isn't a film's etch rate. The functionals' values are def2-TZVPD single points by PySCF 2.15.1, in SMD water unless another continuum is named, on B3LYP-D4's structures, which a learned potential proposed, and with B3LYP-D4's vibrations. Any CCSD(T) is Psi4 1.11's DLPNO, with MP2's correction to the basis limit and ωB97M-V's solvation. The separate reactants are the cluster alone, and the etchant with its waters, each at 1 mol/L but for water, which is pure. Every method's barrier is along the path whose top is the lowest found by ωB97M-V, though it may start from a minimum beside that path, and every method's highest free energy is on that same path, which needn't be the lowest by the other methods. These calculations missed their check against measurements. ωB97M-V's barriers are 13 kJ/mol (17%) off on average for molecules in water, and order 49 of 53 clearly different pairs rightly, but its differences are about as far off as the measured ones are large. Against films' etch rates it's 27 kJ/mol (30%) off for Si, Ge and their compounds, and 44 (54%) too low for metals' oxides. It orders only 24 of 35 clear pairs of films rightly, and wrongly makes nitride faster than silica in dilute HF, and Ge slower than Si in H₂O₂.", "In our oxidations by peroxides, ωB97M-V is on average 14 kJ/mol (about 12% of the barrier) above CCSD(T) at 100 highest saddles whose O–O is over 1.7 Å, by up to 49, but on average level with it at 292 shorter ones. So a barrier with a long O–O is probably too high, and its choice between two mechanisms with unlike O–O lengths is unreliable.", "The products' complex is the lowest oxidised form that was found, which may lie further steps beyond the last saddle."], "members": [{"member": "SiH₃–GeH₃", "note": "Oxidation in several steps.", "ωB97M-V": 61.8, "PBE0-D3(BJ)": 54.9, "r²SCAN-D4": 45.9, "LC-ωPBE-D3(BJ)": 87.7, "CCSD(T)": 52.6}, {"member": "SiH₂F–GeH₃", "note": "Oxidation in several steps.", "ωB97M-V": 36.3, "PBE0-D3(BJ)": 30.2, "r²SCAN-D4": 27.5, "LC-ωPBE-D3(BJ)": 55.1, "CCSD(T)": 30.9, "ωB97M-V in C-PCM": 37.3}, {"member": "SiHF₂–GeH₃", "note": "Oxidation in several steps.", "ωB97M-V": 38.8, "r²SCAN-D4": 34.8, "LC-ωPBE-D3(BJ)": 56.4, "ωB97M-V in C-PCM": 38.8}, {"member": "SiF₃–GeH₃", "note": "Oxidation in several steps. Its record lists a doubt.", "ωB97M-V": 43.4, "PBE0-D3(BJ)": 37.0, "r²SCAN-D4": 30.7, "LC-ωPBE-D3(BJ)": 62.6, "ωB97M-V in C-PCM": 42.8}]}, {"quantity": "the path's highest free energy above the separate reactants at 25 °C, in kJ/mol", "methods_and_checks": ["Each cluster is a free molecule, whose name gives the bond that breaks after a dash, or as atoms 1 and 2 of its SMILES, and one step's rate isn't a film's etch rate. The functionals' values are def2-TZVPD single points by PySCF 2.15.1, in SMD water unless another continuum is named, on B3LYP-D4's structures, which a learned potential proposed, and with B3LYP-D4's vibrations. Any CCSD(T) is Psi4 1.11's DLPNO, with MP2's correction to the basis limit and ωB97M-V's solvation. The separate reactants are the cluster alone, and the etchant with its waters, each at 1 mol/L but for water, which is pure. Every method's barrier is along the path whose top is the lowest found by ωB97M-V, though it may start from a minimum beside that path, and every method's highest free energy is on that same path, which needn't be the lowest by the other methods. These calculations missed their check against measurements. ωB97M-V's barriers are 13 kJ/mol (17%) off on average for molecules in water, and order 49 of 53 clearly different pairs rightly, but its differences are about as far off as the measured ones are large. Against films' etch rates it's 27 kJ/mol (30%) off for Si, Ge and their compounds, and 44 (54%) too low for metals' oxides. It orders only 24 of 35 clear pairs of films rightly, and wrongly makes nitride faster than silica in dilute HF, and Ge slower than Si in H₂O₂.", "In our oxidations by peroxides, ωB97M-V is on average 14 kJ/mol (about 12% of the barrier) above CCSD(T) at 100 highest saddles whose O–O is over 1.7 Å, by up to 49, but on average level with it at 292 shorter ones. So a barrier with a long O–O is probably too high, and its choice between two mechanisms with unlike O–O lengths is unreliable.", "The products' complex is the lowest oxidised form that was found, which may lie further steps beyond the last saddle."], "members": [{"member": "SiH₃–GeH₃", "ωB97M-V": 61.8, "PBE0-D3(BJ)": 54.9, "r²SCAN-D4": 45.9, "LC-ωPBE-D3(BJ)": 87.7, "CCSD(T)": 52.6}, {"member": "SiH₂F–GeH₃", "ωB97M-V": 28.3, "PBE0-D3(BJ)": 30.2, "r²SCAN-D4": 27.5, "LC-ωPBE-D3(BJ)": 36.8, "CCSD(T)": 30.9, "ωB97M-V in C-PCM": 30.4}, {"member": "SiHF₂–GeH₃", "ωB97M-V": 33.3, "r²SCAN-D4": 34.8, "ωB97M-V in C-PCM": 38.8}, {"member": "SiF₃–GeH₃", "ωB97M-V": 32.3, "PBE0-D3(BJ)": 37.0, "r²SCAN-D4": 30.7, "LC-ωPBE-D3(BJ)": 37.9, "ωB97M-V in C-PCM": 37.8}]}]}